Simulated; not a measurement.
{"film": "amorphous InGaZnO₄ (cooled at 3 K/ps)", "defect": "an oxygen vacancy", "series": "Oxygen vacancies in amorphous InGaZnO₄ (cooled at 3 K/ps), from site to site", "method": "Plane-wave PAW DFT in our DFT code, at the one k-point (¼, ¼, ¼) and at the film's own fixed lattice. r²SCAN found the structures, with the middle of a smooth cutoff at 330 eV in the searches and then at 540 eV. HSE06, DD-PBE0 and HISS are single points at those structures, at 510 eV. DD-PBE0 has 1/ε∞ = 0.275 of exact exchange, by the film's calculated ε∞, and HISS is a double range-separated hybrid. An even number of electrons was relaxed without spin, and then tested for a lower magnetic state in r²SCAN, but in the hybrids only at saddles with a narrow gap. \"HSE06, relaxed\" is no single point, but has each structure converged again in HSE06. At each charge DFT relaxed starting structures about the site, and for a full shell that stayed there a learned potential proposed more. The lowest form at the site was taken, which needn't be the lowest in the cell. Where hops were searched, it then settled, step by step, into any lower minimum that it reaches with its electrons kept, either over less than 0.2 eV or, if that minimum is no hop away, by a way no higher than its lowest hop. Values are for the settled form unless they say otherwise. A vacancy lies at that O site of the perfect film which is left over when all O are matched to those by the least movement, so it can move while trapped electrons stay on some of the same metals. An ionised one often settles at another site, and its main level then includes that move. Annealing, which wasn't done, would let an ionised one find lower sites and the glass close up further about it, and so raise its levels. A hop moves an O or H by over 1.5 Å to another site, or changes what an H is bonded to. It keeps any trapped electrons at every minimum and saddle on its way, and in r²SCAN has a barrier back of at least 0.15 eV. Its barrier is r²SCAN's highest saddle over the start, with no zero-point energy or correction for images. Where it has several, those within 0.1 eV of that one were tested too, and some lower ones, as where its prefactor is large. Its rate adds the waiting time over any of them that lengthens the wait by a quarter or more in some method. An untested one may still be the slowest. A rate is along that one way, and counts no time in any minimum but the start. A hop's end may fall further. A single hop may be undone, so these aren't the activation energies of diffusion. Climbing-image nudged elastic bands (NEBs) ran towards the likeliest neighbouring minima. A saddle was sought at each hump, and any that converged was relaxed down both sides, until saddles, or NEBs with no hump, joined the two ends, or a few rounds had run. The lowest hops found are given, with each sort of end in turn. Rates are from harmonic transition-state theory with quantum modes and no thermal expansion, times Skodje and Truhlar's tunnelling factor for a parabolic barrier. A prefactor is one saddle's rate divided by exp(−barrier/kT), so it includes the zero-point energy, which the barrier leaves out. Every method's rate has r²SCAN's prefactor, in which any other mode within 15 cm⁻¹ of zero counts as 15. The modes are the whole cell's, at the lower cutoff. Structures and charges are r²SCAN's. In, Ga and Zn count as bonded to O within 2.65, 2.35 and 2.5 Å, and to H within 2.45, 2.2 and 2.25. A bond to O is broken or made if it passes that by 0.15 Å on both sides. Coordinates are in Å from the O, the vacant site, the H or the middle of two H.", "film's_making": "The film is modelled by 8 cubic, periodic and stoichiometric cells of 168 atoms, with no surface and no hydrogen of their own. A learned potential cooled each from a melt, at 3 K/ps from 1,900 to 700 K, at no pressure. r²SCAN relaxed the cells to zero pressure, though a cube keeps a shear stress of about 1 GPa, and aged them: it put a vacancy (neutral, and +2) or a proton at each O, or a hydride beside each metal atom, relaxed, undid that and relaxed again, and kept any form that was over 0.04 eV lower with no O–O or metal–metal bond. A wider search can still find lower ones. A sputtered or ALD film isn't made so, and its structure may differ.", "known_errors": "At 34 sites r²SCAN's search was repeated with twice the effort and another seed. Of their 50 lowest barriers, 37 stayed within 0.05 eV. The rest moved by a median of 24%, and three several-fold, mostly as the defect began in another form. At the full cutoff and with opposite finite differences, 12 hops' r²SCAN prefactors moved by 0.08 of a decade (root mean square; 20%), but the harmonic approximation itself wasn't tested. Converged again in cells eight times as large, in r²SCAN at the lower cutoff, 61 barriers moved by 0.10 eV (root mean square; 12% of their mean), and most where the defect rearranges the film widely. Nine more had saddles whose filled level lay over r²SCAN's conduction edge or within 0.3 eV of it, and at least four of those ionised. Even with their electrons kept at the defect, the nine fell by 25% on average (17% in HSE06 at those structures), and two by over 75%. At the same structures, 31 r²SCAN barriers differed in VASP by 0.05 eV (root mean square; 6%). Against the RPA at the same structures, 36 barriers of defects with H were on average 12% lower in r²SCAN, and 7 to 8% in HSE06 and DD-PBE0, while HISS's scattered by 12%. For 24 of bare vacancies, the root mean square difference was 5% in HSE06 and DD-PBE0, 10% in r²SCAN and 14% in HISS. ", "lab_check": "We found no measured barrier or rate that is known to be this defect's, so these values are unchecked. Models of films' anneals and transistors' drift that were built on like calculations have missed their tests against measurements.", "cell": {"atoms": "In24 Ga24 Zn24 O96", "side_Å": 12.88, "film's_density_g/cm³": 5.88}, "site": "cell 5, site 73 (In2GaZn), an O that was chosen at random, apart from its cell's others", "charges": [{"charge": "+2", "start": {"vacant_O_site_in_the_perfect_film,_which_isn't_the_chosen_one": {"its_metals_(and_how_many_O_each_has)": "Ga at 1.91 Å (5 O), In at 2.09 Å (6 O), Zn at 2.09 Å (5 O), In at 2.29 Å (6 O)", "Bader_charge_e": -1.31, "electron's_potential_energy_over_the_mean_at_O_eV": 0.5}}, "search": "21 relaxations at neighbouring places, 30 NEBs and 33 saddles, after pooling with another search in this cell", "hops": [{"hop": "the vacancy moves", "saddles_on_the_way": 4, "at_the_highest": "a rearrangement on the way", "film's_change": {"furthest_move": "O by 1.81 Å", "move_over_0.5_Å": "5 O, 5 Zn and 2 In", "bonds_broken": "3 In–O and 4 Zn–O", "bonds_made": "4 In–O, 1 Ga–O and 7 Zn–O"}, "saddle": {"its_unstable_mode_moves_most": "O", "moving_O's_metals": "Zn at 1.85 Å (4 O), In at 2.04 Å (5 O), In at 2.45 Å (6 O)", "atoms_within_3.5_Å_of_the_moving_O_xyz": "O 0.00 0.00 0.00; Zn 1.53 -0.94 0.44; In -1.43 0.79 1.24; In -1.44 -0.35 -1.95; O -2.06 1.39 -0.77; O 0.41 0.75 -2.55; In -0.20 2.41 -1.19; Zn -1.15 -2.63 0.33; O -2.27 -1.20 1.68; O -2.33 -1.91 -0.92; O 2.27 -1.94 -1.19; O -0.39 0.99 3.17; O 1.59 -2.09 2.16; O -0.23 -1.70 -3.01; O 3.33 -0.30 1.00", "imaginary_wavenumber_cm⁻¹": 97}, "end": {"metals_about_the_emptied_site": "In2GaZn"}, "end_over_the_start_eV": {"r²SCAN": 0.11, "HSE06": 0.28, "DD-PBE0": 0.32, "HISS": 0.62, "HSE06, relaxed": 0.27}, "barrier_eV": {"r²SCAN": 0.35, "HSE06": 0.52, "DD-PBE0": 0.58, "HISS": 0.9, "HSE06, relaxed": 0.52}, "barrier's_range_across_methods": {"eV": 0.55, "percent_of_their_mean": 95}, "zero-point_change_eV": -0.12, "other_saddles_that_slow_it": [{"over_r²SCAN's_highest_eV": {"r²SCAN": -0.11, "HSE06": -0.21, "DD-PBE0": -0.24, "HISS": -0.41}, "imaginary_wavenumber_cm⁻¹": 86, "zero-point_change_eV": -0.05, "prefactor_THz": {"100 °C": 12.0, "250 °C": 9.4, "400 °C": 8.6}}], "rates": {"100 °C": {"prefactor_THz": 160.0, "log10_of_the_rate_per_second": {"r²SCAN": 9.3, "HSE06": 7.2, "DD-PBE0": 6.4, "HISS": 2.1, "HSE06, relaxed": 7.2}, "range_in_decades": 7.2}, "250 °C": {"prefactor_THz": 93.0, "log10_of_the_rate_per_second": {"r²SCAN": 10.3, "HSE06": 8.9, "DD-PBE0": 8.4, "HISS": 5.3, "HSE06, relaxed": 8.9}, "range_in_decades": 5.0}, "400 °C": {"prefactor_THz": 72.0, "log10_of_the_rate_per_second": {"r²SCAN": 10.9, "HSE06": 9.9, "DD-PBE0": 9.5, "HISS": 7.1, "HSE06, relaxed": 9.9}, "range_in_decades": 3.7}}, "notes": ["Its rates count the other saddle given too, while the barrier and the prefactor beside them are those of r²SCAN's highest alone. A height over it is from single points at both saddles, as the search left them, with spin tested only at a narrow gap. Relaxed HSE06 takes HSE06's."]}]}], "note_on_the_runs": "A run of rough relaxations has up to four, with the time of all and the steps of the longest.", "run_times": ["rough r²SCAN relaxations of a search, in our DFT code, 4 runs (167 atoms): 85 to 406 s each on 8 vCPUs (AMD EPYC).", "rough r²SCAN bands, with their saddles and descents, in our DFT code, 30 runs (167 atoms): 119 to 1,683 s each on 8 vCPUs (AMD EPYC, AMD EPYC 9755).", "a rough r²SCAN saddle and its descents, in our DFT code, 8 runs (167 atoms): 314 to 506 s each on 4 vCPUs (AMD EPYC, AMD EPYC 9755, Intel Xeon).", "rough r²SCAN relaxations of a search, in our DFT code, 3 runs (167 atoms): 445 to 979 s each on 4 vCPUs (AMD EPYC, AMD EPYC 9755).", "r²SCAN saddle search and single point, in our DFT code (167 atoms): 350 s on 8 vCPUs (AMD EPYC 9755).", "single points in HSE06, DD-PBE0, HISS, with the search for lower states, in our DFT code, 2 runs (167 atoms): 38 to 39 s each on one H100.", "HSE06 saddle search and single point, in our DFT code (167 atoms): 27 s on one H100.", "r²SCAN relaxation and single point, in our DFT code (167 atoms): 371 s on 8 vCPUs (AMD EPYC 9755).", "HSE06 relaxation and single point, in our DFT code (167 atoms): 22 s on one H100.", "the whole cell's rough r²SCAN force constants, by finite differences, in our DFT code, 4 runs (167 atoms): 158 to 197 s each on one H100.", "single points in r²SCAN, HSE06, DD-PBE0, HISS, with the search for lower states, in our DFT code, 3 runs (167 atoms): 42 to 57 s each on one H100."]}